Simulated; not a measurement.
{"material": "Fd-3m Gd₂Ti₂O₇(110) on P-3m1 Ba₃MgNb₂O₉(11-20)", "family": "junctions of semiconductors and insulators", "design": {"substrate": "Ba3MgNb2O9", "film": "Gd2Ti2O7", "fit": 1}, "method": "One abrupt interface between two stoichiometric slabs in vacuum, at 0 K, with the film strained to the substrate. Indices are on the axes of each space group's standard setting. Each crystal was relaxed beforehand in r²SCAN+rVV10 in VASP. The learned potential PET-MAD ranked its faces and endings, and with D3 chose the arrangement, and but for magnetic metals and some other magnets set the film's thinning and inner displacements and each slab's far face, which DFT holds as they are. r²SCAN+rVV10 in our DFT code (PAW, 480 eV, dipole correction) relaxed up to 6 Å on each side of the interface, and the same atoms of each slab alone, for up to three pairs of endings. The values are those of the pair with the highest work of separation less the cost of its two cuts, which is the potential's less what the bare slabs gain in DFT. Band edges are those of the unstrained bulk crystals in HSE06, plus any spin–orbit shift from r²SCAN in VASP, lined up by the atoms' potentials in each slab's middle, and followed to the interface along any field there.", "check_against_measurements": {"summary": "The valence offsets were compared with published measurements on 103 pairs, whatever face was measured, and the conduction offsets on 40, many of them derived from measured gaps. They were 0.91 and 0.93 eV off (root mean square). Half of the valence offsets were within 0.38 eV, but 19 missed by over 1 eV, and the worst by 3.9 eV. Sorted afterwards, those with a face that is said to be made neutral by a partly filled plane, or with a warning of a field, did no better than predicting no change, and those with a gap of over 6 eV were about 1.2 eV off. The work and the dipole are unchecked. About a fifth of the library was added after this comparison: most of its magnets, ordered alloys and semimetals, every crystal of over 24 atoms, and those with Pr, Nd or a noble gas.", "properties": {"valence offset": {"bar": "missed, with a mean error in a change of 0.92 eV, against a bar of 0.35 and 1.76 for predicting no change", "least_change_taken_as_resolved": "0.95 eV"}, "conduction offset": {"bar": "missed, with a mean error in a change of 0.70 eV, against a bar of 0.35 and 1.42 for predicting no change", "least_change_taken_as_resolved": "0.95 eV"}}}, "known_limit": "Where our DFT code holds a lanthanide's 4f shell in the core, it uses pslibrary's PAW files with an added f projector. That projector was set by agreement with VASP, so a repeat in VASP isn't wholly independent.", "warnings": ["The 4f electrons of Gd are held in the core, as for a trivalent atom, by pslibrary's PAW files with an added f projector that was set by agreement with VASP.", "Nothing tests how far the two crystals would react in time, or whether this interface could be grown. Other faces, endings or oxygen contents can give very different values."], "caution": "Some of these results are doubtful; see the notes after them.", "substrate": {"formula": "Ba3MgNb2O9", "space_group": "P-3m1", "lattice_lengths_A": [5.762, 5.762, 7.072], "face": "(11-20)", "cells_in_the_ending": 1, "outer_planes_before_relaxing": "O₃, Ba₃MgNb₂O₃ at 1.4 Å, O₆ at 2.9 Å (the cut goes through a plane of O₆, and leaves it partly filled, with O₃)", "on_the_relaxed_bare_face": "each element's outermost atom lies at a depth of 0.0 Å for O, 1.1 Å for Ba, 1.2 Å for Nb and 1.7 Å for Mg", "hse06_gap_eV": 4.26, "r2scan_rvv10_gap_without_spin_orbit_coupling_eV": 3.29, "spin_orbit_coupling_included": true, "bare_ionisation_energy_eV": 7.1, "bare_electron_affinity_eV": 2.84}, "film": {"formula": "Gd2Ti2O7", "space_group": "Fd-3m", "lattice_lengths_A": [10.132, 10.132, 10.132], "face": "(110)", "cells_in_the_ending": 1, "outer_planes_before_relaxing": "O₂, GdTi at 0.3 Å, O₂ at 0.7 Å, Gd₂Ti₂O₆ at 2.1 Å (the cut goes through a plane of O₄, and leaves it partly filled, with O₂)", "on_the_relaxed_bare_face": "each element's outermost atom lies at a depth of 0.0 Å for O, 0.3 Å for Gd and 0.4 Å for Ti", "note": "The lattice lengths are the unstrained crystal's, and the bare levels the strained film's.", "hse06_gap_eV": 4.49, "r2scan_rvv10_gap_without_spin_orbit_coupling_eV": 3.29, "spin_orbit_coupling_included": true, "bare_ionisation_energy_eV": 6.9, "bare_electron_affinity_eV": 2.41}, "fit": "1 cell of Gd₂Ti₂O₇(110) on 1 of Ba₃MgNb₂O₉(11-20), with [1-10] along [0001], in 70.6 Å² and 237 atoms; the film is strained by −1.3% and −1.5% in the plane and +1.2% along its normal", "values": {"valence_offset_eV": 0.03, "conduction_offset_eV": 0.27, "work_of_separation_J_per_m2": 1.42, "shortest_distance_across_A": 2.02, "interface_dipole_eV": -0.17, "alignment": "between types I and II, as the two valence edges are nearly level"}, "standard_errors": {}, "definitions": {"valence_offset_eV": "The film's valence edge less the substrate's.", "conduction_offset_eV": "The film's conduction edge less the substrate's.", "work_of_separation_J_per_m2": "The energy to part the interface into two relaxed slabs, with the film still strained.", "shortest_distance_across_A": "The shortest distance between an atom of the substrate and one of the film.", "interface_dipole_eV": "How far joining raises the film's levels against the substrate's, from where a common vacuum level puts them."}, "search": ["the learned potential PET-MAD, with D3's dispersion, relaxed 32 placings, and has a work of separation of 1.50 J/m² for this one", "Ba₃MgNb₂O₉ ends, before relaxing and in one cell of its face, in O₃, Ba₃MgNb₂O₃ at 1.4 Å, O₆ at 2.9 Å (the cut goes through a plane of O₆, and leaves it partly filled, with O₃)", "Gd₂Ti₂O₇ ends, before relaxing and in one cell of its face, in O₂, GdTi at 0.3 Å, O₂ at 0.7 Å, Gd₂Ti₂O₆ at 2.1 Å (the cut goes through a plane of O₄, and leaves it partly filled, with O₂)", "the potential has no spin, and was given Y in place of Gd"], "other_endings": [], "bonding": "shortest distance across 2.02 Å (O–Nb, the film's atom first); contacts within 1.17 times their covalent radii and 0.7 Å of both atoms' shortest: O–Nb 1.4 per nm² at 2.02 Å, Gd–O 5.7 per nm² at 2.25–2.65 Å, O–Ba 5.7 per nm² at 2.51–2.97 Å", "structure": {"cell_A": [[7.072, 0.0, 0.0], [0.0, 9.98, 0.0], [0.0, 0.0, 56.0]], "symbols": "O O O Ba Ba Ba Mg Nb Nb O O O O O O O O O Ba Ba Ba Mg Nb Nb O O O O O O O O O Ba Ba Ba Mg Nb Nb O O O O O O O O O Ba Ba Ba Mg Nb Nb O O O O O O O O O Ba Ba Ba Mg Nb Nb O O O O O O O O O Ba Ba Ba Mg Nb Nb O O O O O O O O O Ba Ba Ba Mg Nb Nb O O O O O O O O Gd Ti O O Gd Gd Ti Ti O O O O O O O O O O Gd Gd Ti Ti O O O O Gd Gd Ti Ti O O O O O O O O O O Gd Gd Ti Ti O O O O Gd Gd Ti Ti O O O O O O O O O O Gd Gd Ti Ti O O O O Gd Gd Ti Ti O O O O O O O O O O Gd Gd Ti Ti O O O O Gd Gd Ti Ti O O O O O O O O O O Gd Gd Ti Ti O O O O Gd Gd Ti Ti O O O O O O O O Gd Ti O O", "substrate_atoms": 105, "positions_from_the_learned_potential_A": [[0.17, 2.38, 6.91], [2.36, 5.95, 6.7], [4.81, 4.14, 6.62], [0.02, 0.08, 8.11], [4.77, 6.4, 7.96], [2.38, 3.41, 7.63], [3.49, 9.96, 8.28], [1.4, 6.6, 8.09], [5.79, 3.18, 7.8], [0.07, 5.15, 8.03], [2.2, 8.44, 7.91], [4.67, 1.57, 7.9], [4.8, 4.1, 9.36], [2.43, 5.94, 9.47], [7.03, 7.56, 9.33], [7.0, 2.43, 9.58], [2.25, 0.91, 9.42], [4.77, 9.07, 9.42], [7.04, 4.96, 10.83], [4.7, 1.73, 10.87], [2.36, 8.35, 10.96], [3.59, 4.96, 10.86], [1.24, 1.74, 10.87], [5.83, 8.31, 10.88], [0.0, 9.94, 10.88], [2.3, 3.31, 10.88], [4.8, 6.69, 10.89], [4.76, 9.13, 12.28], [2.31, 0.85, 12.28], [0.0, 2.49, 12.32], [0.0, 7.48, 12.32], [2.31, 5.84, 12.36], [4.76, 4.14, 12.36], [0.0, 9.98, 13.76], [4.72, 6.65, 13.76], [2.36, 3.33, 13.76], [3.54, 9.98, 13.76], [1.27, 6.65, 13.76], [5.8, 3.33, 13.76], [0.0, 4.99, 13.76], [2.31, 8.27, 13.76], [4.76, 1.71, 13.76], [4.76, 4.14, 15.16], [2.31, 5.84, 15.16], [0.0, 7.48, 15.2], [0.0, 2.49, 15.2], [2.31, 0.85, 15.24], [4.76, 9.13, 15.24], [0.0, 4.99, 16.64], [4.72, 1.66, 16.64], [2.36, 8.32, 16.64], [3.54, 4.99, 16.64], [1.27, 1.66, 16.64], [5.8, 8.32, 16.64], [0.0, 9.98, 16.64], [2.31, 3.28, 16.64], [4.76, 6.7, 16.64], [4.76, 9.13, 18.04], [2.31, 0.85, 18.04], [0.0, 2.49, 18.08], [0.0, 7.48, 18.08], [2.31, 5.84, 18.12], [4.76, 4.14, 18.12], [0.0, 9.98, 19.52], [4.72, 6.65, 19.52], [2.36, 3.33, 19.52], [3.54, 9.98, 19.52], [1.27, 6.65, 19.52], [5.8, 3.33, 19.52], [0.0, 4.99, 19.52], [2.31, 8.27, 19.52], [4.76, 1.71, 19.52], [4.76, 4.14, 20.92], [2.31, 5.84, 20.92], [0.0, 7.48, 20.96], [0.0, 2.49, 20.96], [2.31, 0.85, 21.0], [4.76, 9.13, 21.0], [7.04, 4.94, 22.43], [4.72, 1.72, 22.42], [2.36, 8.32, 22.37], [3.54, 4.95, 22.43], [1.24, 1.7, 22.44], [5.85, 8.33, 22.38], [0.01, 9.96, 22.37], [2.3, 3.29, 22.41], [4.77, 6.71, 22.37], [4.84, 9.09, 23.85], [2.27, 0.85, 23.88], [7.02, 2.43, 23.74], [0.12, 7.49, 23.71], [2.32, 5.85, 24.04], [4.76, 4.08, 23.91], [0.01, 0.1, 25.34], [4.66, 6.5, 25.08], [2.31, 3.36, 25.61], [3.6, 9.97, 25.08], [1.08, 6.57, 25.32], [5.73, 3.25, 25.5], [7.04, 5.03, 25.2], [2.41, 8.39, 25.57], [4.65, 1.66, 25.34], [4.65, 4.17, 26.74], [1.76, 6.08, 27.03], [0.08, 2.5, 26.43], [1.21, 1.75, 49.37], [4.33, 1.74, 49.38], [6.3, 3.2, 49.06], [2.77, 2.73, 49.01], [4.16, 4.23, 48.83], [1.37, 4.23, 48.83], [4.53, 0.55, 47.4], [1.01, 0.55, 47.4], [4.45, 5.31, 47.33], [1.09, 5.31, 47.33], [6.3, 1.98, 47.35], [2.77, 9.32, 47.42], [2.77, 6.19, 47.44], [6.3, 5.15, 47.77], [2.77, 2.2, 47.29], [6.3, 9.02, 47.47], [4.33, 4.19, 45.9], [4.86, 6.77, 46.03], [0.68, 6.77, 46.03], [1.2, 4.19, 45.9], [2.77, 7.9, 45.84], [6.3, 2.81, 45.37], [2.77, 2.91, 45.42], [6.31, 8.06, 45.9], [1.33, 1.73, 45.22], [0.66, 9.23, 45.27], [4.87, 9.23, 45.27], [4.2, 1.73, 45.21], [0.94, 5.58, 43.8], [4.59, 5.59, 43.8], [1.01, 0.37, 43.77], [4.54, 0.37, 43.77], [2.77, 6.78, 43.85], [6.3, 4.23, 43.74], [6.3, 1.26, 43.75], [2.77, 9.67, 43.76], [6.3, 7.16, 43.79], [2.76, 3.81, 43.8], [0.68, 9.18, 42.33], [1.33, 1.69, 42.33], [4.21, 1.69, 42.33], [4.86, 9.18, 42.32], [6.3, 2.94, 41.99], [2.77, 7.93, 41.99], [6.3, 7.93, 41.99], [2.77, 2.94, 41.99], [4.86, 6.68, 41.65], [4.21, 4.19, 41.65], [1.32, 4.19, 41.65], [0.67, 6.68, 41.65], [4.53, 0.45, 40.18], [1.0, 0.45, 40.18], [4.54, 5.44, 40.18], [1.0, 5.44, 40.17], [6.3, 1.71, 40.18], [2.77, 9.16, 40.18], [2.77, 6.25, 40.17], [6.3, 4.63, 40.18], [2.77, 2.13, 40.18], [6.3, 8.74, 40.18], [4.21, 4.19, 38.7], [4.86, 6.68, 38.7], [0.67, 6.68, 38.7], [1.32, 4.19, 38.7], [2.77, 7.93, 38.36], [6.3, 2.94, 38.36], [2.77, 2.94, 38.36], [6.3, 7.93, 38.37], [1.32, 1.69, 38.03], [0.67, 9.18, 38.03], [4.86, 9.18, 38.03], [4.21, 1.69, 38.02], [1.0, 5.44, 36.55], [4.54, 5.44, 36.55], [1.0, 0.45, 36.55], [4.53, 0.45, 36.55], [2.77, 6.7, 36.55], [6.3, 4.17, 36.55], [6.3, 1.26, 36.55], [2.77, 9.62, 36.55], [6.3, 7.12, 36.55], [2.77, 3.76, 36.55], [0.68, 9.18, 35.08], [1.33, 1.69, 35.08], [4.21, 1.69, 35.08], [4.86, 9.18, 35.08], [6.3, 2.94, 34.74], [2.77, 7.93, 34.74], [6.3, 7.93, 34.74], [2.77, 2.94, 34.74], [4.86, 6.68, 34.4], [4.21, 4.19, 34.4], [1.32, 4.19, 34.4], [0.67, 6.68, 34.4], [4.49, 0.57, 33.06], [1.04, 0.54, 32.93], [4.55, 5.36, 32.94], [0.99, 5.38, 32.99], [6.3, 1.75, 32.92], [2.79, 9.19, 32.96], [2.77, 6.2, 32.99], [6.3, 4.61, 32.94], [2.77, 2.18, 32.96], [6.28, 8.84, 32.85], [4.15, 4.24, 31.44], [4.95, 6.76, 31.62], [0.68, 6.71, 31.55], [1.33, 4.26, 31.43], [2.84, 7.7, 31.33], [6.26, 2.98, 31.02], [2.73, 3.05, 30.94], [6.34, 7.86, 31.22], [1.24, 1.77, 30.85], [0.89, 9.17, 30.8], [4.74, 9.06, 30.5], [4.21, 1.72, 30.82], [1.0, 5.42, 29.39], [4.4, 5.18, 28.83], [0.92, 0.43, 29.48], [4.56, 0.5, 29.42], [2.75, 6.77, 29.45], [6.26, 4.29, 29.35], [6.28, 1.25, 29.32], [2.72, 0.43, 28.86], [6.5, 7.14, 29.33], [2.67, 3.76, 29.22], [0.57, 9.24, 28.01], [4.79, 9.51, 27.65], [2.71, 8.25, 27.76], [6.01, 8.09, 27.84], [4.55, 6.95, 27.54], [6.7, 7.65, 26.22]], "relaxed_positions_A": [[0.17, 2.38, 6.91], [2.36, 5.95, 6.7], [4.81, 4.14, 6.62], [0.02, 0.08, 8.11], [4.77, 6.4, 7.96], [2.38, 3.41, 7.63], [3.49, 9.96, 8.28], [1.4, 6.6, 8.09], [5.79, 3.18, 7.8], [0.07, 5.15, 8.03], [2.2, 8.44, 7.91], [4.67, 1.57, 7.9], [4.8, 4.1, 9.36], [2.43, 5.94, 9.47], [7.03, 7.56, 9.33], [7.0, 2.43, 9.58], [2.25, 0.91, 9.42], [4.77, 9.07, 9.42], [7.04, 4.96, 10.83], [4.7, 1.73, 10.87], [2.36, 8.35, 10.96], [3.59, 4.96, 10.86], [1.24, 1.74, 10.87], [5.83, 8.31, 10.88], [0.0, 9.94, 10.88], [2.3, 3.31, 10.88], [4.8, 6.69, 10.89], [4.76, 9.13, 12.28], [2.31, 0.85, 12.28], [0.0, 2.49, 12.32], [0.0, 7.48, 12.32], [2.31, 5.84, 12.36], [4.76, 4.14, 12.36], [0.0, 9.98, 13.76], [4.72, 6.65, 13.76], [2.36, 3.33, 13.76], [3.54, 9.98, 13.76], [1.27, 6.65, 13.76], [5.8, 3.33, 13.76], [0.0, 4.99, 13.76], [2.31, 8.27, 13.76], [4.76, 1.71, 13.76], [4.76, 4.14, 15.16], [2.31, 5.84, 15.16], [0.0, 7.48, 15.2], [0.0, 2.49, 15.2], [2.31, 0.85, 15.24], [4.76, 9.13, 15.24], [0.0, 4.99, 16.64], [4.72, 1.66, 16.64], [2.36, 8.32, 16.64], [3.54, 4.99, 16.64], [1.27, 1.66, 16.64], [5.8, 8.32, 16.64], [0.0, 9.98, 16.64], [2.31, 3.28, 16.64], [4.76, 6.7, 16.64], [4.76, 9.13, 18.04], [2.31, 0.85, 18.04], [0.0, 2.49, 18.08], [0.0, 7.48, 18.08], [2.31, 5.84, 18.12], [4.76, 4.14, 18.12], [0.0, 9.98, 19.52], [4.72, 6.65, 19.52], [2.36, 3.33, 19.52], [3.54, 9.98, 19.52], [1.27, 6.65, 19.52], [5.8, 3.33, 19.52], [0.0, 4.99, 19.52], [2.31, 8.27, 19.52], [4.76, 1.71, 19.52], [4.76, 4.14, 20.92], [2.31, 5.84, 20.92], [0.0, 7.48, 20.96], [0.0, 2.49, 20.96], [2.31, 0.85, 21.0], [4.76, 9.13, 21.0], [7.04, 4.95, 22.42], [4.71, 1.72, 22.4], [2.35, 8.31, 22.37], [3.55, 4.96, 22.42], [1.22, 1.7, 22.42], [5.85, 8.32, 22.37], [0.0, 9.97, 22.37], [2.29, 3.29, 22.43], [4.77, 6.7, 22.36], [4.83, 9.09, 23.85], [2.25, 0.86, 23.88], [7.01, 2.45, 23.74], [0.11, 7.51, 23.74], [2.32, 5.87, 24.05], [4.77, 4.08, 23.89], [0.01, 0.1, 25.32], [4.68, 6.51, 25.08], [2.3, 3.36, 25.41], [3.57, 9.97, 25.02], [1.08, 6.58, 25.35], [5.72, 3.23, 25.47], [7.04, 5.05, 25.2], [2.42, 8.4, 25.59], [4.66, 1.64, 25.33], [4.61, 4.16, 26.7], [1.76, 6.08, 27.06], [0.08, 2.52, 26.41], [1.19, 1.71, 49.54], [4.31, 1.71, 49.55], [6.29, 3.17, 49.23], [2.76, 2.69, 49.19], [4.15, 4.2, 49.0], [1.36, 4.2, 49.0], [4.51, 0.51, 47.57], [0.99, 0.51, 47.57], [4.43, 5.28, 47.5], [1.07, 5.27, 47.5], [6.29, 1.95, 47.52], [2.75, 9.29, 47.59], [2.75, 6.15, 47.61], [6.29, 5.12, 47.95], [2.76, 2.16, 47.47], [6.29, 8.98, 47.65], [4.31, 4.15, 46.07], [4.84, 6.73, 46.2], [0.67, 6.73, 46.2], [1.19, 4.15, 46.07], [2.75, 7.86, 46.01], [6.29, 2.77, 45.54], [2.76, 2.87, 45.6], [6.29, 8.02, 46.07], [1.32, 1.69, 45.39], [0.65, 9.19, 45.44], [4.86, 9.19, 45.44], [4.19, 1.69, 45.38], [0.93, 5.54, 43.97], [4.58, 5.55, 43.98], [1.0, 0.33, 43.95], [4.52, 0.33, 43.95], [2.75, 6.74, 44.02], [6.29, 4.2, 43.91], [6.29, 1.22, 43.92], [2.76, 9.63, 43.93], [6.29, 7.12, 43.96], [2.75, 3.78, 43.98], [0.66, 9.14, 42.5], [1.31, 1.65, 42.5], [4.2, 1.65, 42.5], [4.84, 9.14, 42.5], [6.29, 2.9, 42.16], [2.75, 7.89, 42.16], [6.29, 7.89, 42.16], [2.75, 2.91, 42.16], [4.85, 6.64, 41.82], [4.2, 4.16, 41.82], [1.31, 4.15, 41.82], [0.66, 6.64, 41.82], [4.52, 0.41, 40.35], [0.99, 0.41, 40.35], [4.52, 5.4, 40.35], [0.98, 5.4, 40.35], [6.29, 1.68, 40.35], [2.75, 9.12, 40.35], [2.75, 6.21, 40.35], [6.29, 4.59, 40.35], [2.75, 2.09, 40.35], [6.29, 8.71, 40.35], [4.2, 4.15, 38.87], [4.85, 6.64, 38.88], [0.66, 6.64, 38.88], [1.31, 4.15, 38.87], [2.75, 7.89, 38.54], [6.29, 2.9, 38.53], [2.75, 2.9, 38.53], [6.29, 7.9, 38.54], [1.31, 1.65, 38.2], [0.66, 9.15, 38.2], [4.84, 9.14, 38.2], [4.2, 1.65, 38.2], [0.99, 5.4, 36.72], [4.52, 5.4, 36.73], [0.99, 0.41, 36.72], [4.52, 0.41, 36.72], [2.75, 6.67, 36.73], [6.29, 4.13, 36.72], [6.29, 1.22, 36.72], [2.75, 9.58, 36.72], [6.29, 7.08, 36.72], [2.75, 3.72, 36.72], [0.66, 9.14, 35.25], [1.31, 1.65, 35.25], [4.2, 1.65, 35.25], [4.84, 9.14, 35.25], [6.29, 2.9, 34.91], [2.75, 7.89, 34.91], [6.29, 7.89, 34.91], [2.75, 2.91, 34.91], [4.85, 6.64, 34.57], [4.2, 4.16, 34.58], [1.31, 4.15, 34.57], [0.66, 6.64, 34.57], [4.48, 0.52, 33.16], [1.02, 0.5, 33.06], [4.53, 5.33, 33.1], [0.98, 5.35, 33.14], [6.28, 1.74, 33.06], [2.77, 9.13, 33.1], [2.75, 6.15, 33.14], [6.3, 4.59, 33.11], [2.75, 2.15, 33.13], [6.29, 8.75, 33.04], [4.12, 4.19, 31.65], [4.95, 6.7, 31.79], [0.67, 6.66, 31.67], [1.3, 4.23, 31.58], [2.85, 7.66, 31.44], [6.22, 2.99, 31.15], [2.71, 3.03, 31.08], [6.33, 7.82, 31.36], [1.25, 1.73, 30.99], [0.83, 9.14, 30.95], [4.75, 9.08, 30.79], [4.19, 1.71, 30.97], [0.98, 5.41, 29.5], [4.36, 5.12, 28.76], [0.9, 0.39, 29.62], [4.56, 0.45, 29.61], [2.78, 6.76, 29.5], [6.22, 4.28, 29.43], [6.26, 1.23, 29.5], [2.72, 0.32, 29.09], [6.47, 7.17, 29.46], [2.64, 3.73, 29.37], [0.57, 9.26, 28.12], [4.81, 9.49, 27.86], [2.72, 8.26, 27.81], [6.04, 8.09, 27.92], [4.58, 6.96, 27.55], [6.73, 7.68, 26.27]], "largest_force_eV_per_A": 0.135}, "notes_on_the_results": {"warnings": ["Ba₃MgNb₂O₉'s bare levels, and so the dipole, are those of its partly filled plane, and may be far from a real surface's. So may the line-up, where the crystals hardly bond.", "Gd₂Ti₂O₇'s bare levels, and so the dipole, are those of its partly filled plane, and may be far from a real surface's. So may the line-up, where the crystals hardly bond.", "The joined cell has rearranged, moving an atom of O in Gd₂Ti₂O₇ by 1.8 Å, and another search could end elsewhere.", "Relaxation hadn't settled in the joined cell (0.14 eV/Å)."]}, "run_times": ["structure search with the learned potential PET-MAD and D3 (237 atoms): 1,065 s on 16 vCPUs (AMD EPYC).", "r²SCAN+rVV10 potentials and edges of a bulk crystal in our DFT code (15 atoms): 8 s on 16 vCPUs (AMD EPYC).", "HSE06 band edges of a bulk crystal in our DFT code (15 atoms): 10 s on 16 vCPUs (AMD EPYC).", "r²SCAN+rVV10 potentials and edges of a bulk crystal in our DFT code (22 atoms): 9 s on 16 vCPUs (AMD EPYC).", "HSE06 band edges of a bulk crystal in our DFT code (22 atoms): 91 s on 60 vCPUs (AMD EPYC).", "r²SCAN+rVV10 relaxation of a slab in our DFT code, 4 runs (132 to 237 atoms): 724 to 4,585 s each on 16 vCPUs (Intel Xeon).", "r²SCAN+rVV10 single point of a slab in our DFT code, 2 runs (132 to 237 atoms): 432 to 2,010 s each on 16 vCPUs (Intel Xeon).", "r²SCAN+rVV10 relaxation of a slab in our DFT code (105 atoms): 93 s on 16 vCPUs (Intel Xeon).", "r²SCAN+rVV10 single point of a slab in our DFT code (105 atoms): 96 s on 16 vCPUs (Intel Xeon)."]}